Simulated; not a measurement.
{"reaction": "NiCp2 + N2H4 → Ni(NH2NH)Cp + CpH", "what": "Protolysis in the gas: the NH2NH of N2H4 takes the place of Cp on Ni, and that leaves with its H.", "abbreviations": {"CpH": "cyclopentadiene, C5H6", "Cp": "cyclopentadienyl, C5H5"}, "about": "One reaction of two uncharged molecules in the gas. The first is a precursor for atomic layer or chemical vapour deposition, a fragment of one or the product of its earlier exchanges, and the other a co-reactant, etchant, by-product or radical that it may meet. Such reactions run where doses overlap, and are only analogues of those on a surface. The reaction was listed by rule, so the same pair may react faster in another way, and its molecules may never have been made. Each is taken as a monomer, though some, such as BH3 and many of Al's, dimerise. Formulas show which atoms are joined, and no multiple bonds.", "method": {"program": "PySCF 2.15.1, in Gaussian basis sets with density fitting. Elements beyond Kr have scalar-relativistic core potentials, and lighter ones no relativity.", "search": "The learned potential OrbMol-v2 searched each molecule's shapes, conformers and spins. It sought the path from random guesses with the bonds half made, and by drawing the free molecules together, and followed each saddle down on both sides. Isomers of one complex are taken to interconvert freely.", "structures": "The lowest few forms of each molecule and the lowest path's saddles were relaxed in ωB97X-D3(BJ), in def2-TZVP with def2-SVP on C and H. So were that path's intermediates, and the reactants' complex and the deepest one where the potential binds them by over 34 kJ/mol, in one whole spin. That functional also gave the harmonic vibrations (by finite differences), the dipoles, the Mayer bond orders and the Hirshfeld charges, whose free atoms are spherical, spin-restricted Hartree–Fock ones.", "energies": "Single points on those structures in def2-TZVPD, with no counterpoise correction. ωB97M-V is the main method, and each molecule has the spin that is lowest in it. Open shells are unrestricted, and so is a singlet saddle, pair's complex or molecule with a partly filled d shell, where ωB97X-D3(BJ) finds that lower. Those states were tested for stability only in that functional, from which the others start. The d⁰ molecules of Cr, Ru and Os were tested too, unless a doubt says otherwise, but are taken as open shells only where all four functionals prefer that by 8 kJ/mol or more, since exact exchange favours it. Other singlet molecules are restricted and untested. r²SCAN has no exact exchange, and usually puts barriers too low. Spin–orbit coupling is left out, but for the levels of free O, OH and halogen atoms, which are from separate first-order PBE0 runs in our DFT code.", "thermal_terms": "Ideal gases at 1 bar, of rigid rotors with unscaled harmonic vibrations, each in one conformer. The entropy of modes under about 100 cm⁻¹ is damped by Grimme's formula. All the methods share these terms.", "rates": "Transition-state theory from the free reactants over each saddle, with Eckart's tunnelling. That is in series with their meeting, as hard spheres 5 Å across, and with the products' parting, by detailed balance with such a meeting (or for a single product, with its falling apart at kT/h). They're forward rates, in the limit of high pressure, with any complex in a steady state. An error of 10 kJ/mol changes one eightfold at 300 °C. The shared entropies' error can be tenfold too, and isn't in the spread."}, "known_errors": ["Against measurements on small molecules, ωB97M-V missed three of our five marks. Its reaction enthalpies are off by 7 kJ/mol on average (8%) in 27 cases with no transition metal, which passed, and by 20 (24%) in 14 with one, which missed. Its 16 rates of abstraction are off threefold on average, which passed. Its 12 other rates are off twentyfold, and their changes between like cases by 106%, which missed. The worst are its only two of transition metals: Ti(NMe2)4 with NH3 is ten million times too slow, for no known reason, and Fe(CO)4 with H2, which changes spin, 20,000 times too fast. Its 20 activation energies are off by 7 kJ/mol (42%), which missed. In that order CCSD(T), which lacks that Ti case, is off by 6%, 16%, elevenfold, eightfold and 21%. Four more cases have no calculated rate. Nearly all the rates are of silanes and germanes, and none is of Mo, W, Ru, Rh or Ir, nor of an exchange between centres, a silylation, an addition to an oxo or a transfer of O.", "In 47 random cases with a rate, most of them small, a separate search from other random starts gave one over ten times higher in 1 (2%), by 300,000 times, and over ten times lower in 2.", "DFT refines only the potential's lowest saddle for a stage, unless that fails. "], "molecules": {"NiCp2": {"spin": "triplet", "other_spins_over_it_kJ_mol": {"singlet, as one determinant that mixes spins (⟨S²⟩ is 1.01 in ωB97M-V), so the pure spin's gap can be twice this": {"ωB97M-V": 43.0, "PW6B95-D3(BJ)": 38.5, "PBE0-D3(BJ)": 39.2, "r²SCAN-D4": 33.5}}, "reacting_bonds": ["Ni–C 2.19 Å, order 0.37; summed over that group's 5 donor atoms, 1.87"], "charges_e": ["Ni +0.23"], "dipole_D": 0.0, "symmetry_number": 10}, "N2H4": {"spin": "singlet", "reacting_bonds": ["H–N 1.02 Å, order 0.99"], "dipole_D": 2.04, "symmetry_number": 2}, "Ni(NH2NH)Cp": {"spin": "singlet", "other_spins_over_it_kJ_mol": {"triplet": {"ωB97M-V": 16.1, "PW6B95-D3(BJ)": 15.2, "PBE0-D3(BJ)": 11.7, "r²SCAN-D4": 32.6}}, "reacting_bonds": ["Ni–N 1.85 Å, order 0.85; summed over that group's 2 donor atoms, 1.48"], "charges_e": ["Ni +0.10"], "dipole_D": 3.59, "symmetry_number": 1}, "CpH": {"spin": "singlet", "reacting_bonds": ["H–C 1.11 Å, order 0.92"], "dipole_D": 0.49, "symmetry_number": 2}}, "reaction_enthalpy_at_298_K_kJ_mol": {"ωB97M-V": 104.9, "PW6B95-D3(BJ)": 110.4, "PBE0-D3(BJ)": 108.7, "r²SCAN-D4": 86.8, "range": "23.6 kJ/mol, 23% of their mean size", "signs": "agree"}, "of_which_zero_point_kJ_mol": 0.4, "reaction_entropy_at_298_K_J_mol_K": 15.8, "ωB97M-V_reaction_free_energy_at_1_bar_kJ_mol": {"100 °C": 98.9, "200 °C": 97.3, "300 °C": 95.7, "400 °C": 94.1}, "paths": [{"whole_spin": "singlet", "tries": 208, "path": "The lowest found. A lower one may exist.", "stages": [{"saddle_between": "the reactants' complex and the products' complex, by descents on the potential, whose saddle is like this one", "imaginary_mode_cm-1": "1038i", "enthalpy_over_the_free_reactants_at_298_K_kJ_mol": {"ωB97M-V": 129.1, "PW6B95-D3(BJ)": 133.4, "PBE0-D3(BJ)": 112.6, "r²SCAN-D4": 70.9, "range": "62.5 kJ/mol, 56% of their mean size", "signs": "agree"}, "of_which_zero_point_kJ_mol": -5.7, "entropy_at_298_K_J_mol_K": -165.7, "parting": ["Ni–C 2.17 Å, order 0.44; summed over that group's 5 donor atoms, 0.88", "H–N 1.50 Å, order 0.24"], "forming": ["Ni–N 1.86 Å, order 0.77; summed over that group's 2 donor atoms, 0.85", "H–C 1.27 Å, order 0.61"], "charge_on_the_first_reactants_atoms_e": 0.0, "structure_Å": "Ni 0.00 0.00 0.00; C -1.90 -2.94 0.06; H -2.34 -3.72 -0.57; C -0.51 -2.96 0.54; H 0.03 -3.88 0.78; C -0.38 -1.75 1.36; H 0.43 -1.56 2.07; C -1.53 -0.98 1.18; H -1.81 -0.11 1.77; C -2.47 -1.75 0.37; H -3.46 -1.40 0.07; C 1.72 1.25 -0.33; H 2.62 0.91 -0.84; C 0.53 1.77 -0.97; H 0.41 1.92 -2.05; C -0.40 2.13 0.03; H -1.39 2.56 -0.12; C 0.17 1.72 1.28; H -0.31 1.82 2.25; C 1.51 1.27 1.06; H 2.20 0.92 1.83; N -0.75 -1.10 -2.49; H -0.88 -0.12 -2.73; H -1.65 -1.43 -2.16; N 0.15 -1.23 -1.39; H 1.08 -1.21 -1.80; H -0.05 -2.43 -0.52"}]}, {"whole_spin": "triplet", "tries": 264, "path": "The lowest found. A lower one may exist.", "stages": [{"saddle_between": "the reactants' complex and the products' complex, by descents on the potential, whose saddle is like this one", "imaginary_mode_cm-1": "374i", "enthalpy_over_the_free_reactants_at_298_K_kJ_mol": {"ωB97M-V": 132.5, "PW6B95-D3(BJ)": 138.4, "PBE0-D3(BJ)": 120.7, "r²SCAN-D4": 112.7, "range": "25.7 kJ/mol, 20% of their mean size", "signs": "agree"}, "of_which_zero_point_kJ_mol": -6.9, "entropy_at_298_K_J_mol_K": -141.1, "parting": ["Ni–C 2.51 Å, order 0.20; summed over that group's 5 donor atoms, 0.52", "H–N 1.68 Å, order 0.17"], "forming": ["Ni–N 1.91 Å, order 0.75; summed over that group's 2 donor atoms, 0.80", "H–C 1.19 Å, order 0.72"], "charge_on_the_first_reactants_atoms_e": 0.13, "spin_on_them": 1.85, "structure_Å": "Ni 0.00 0.00 0.00; C -2.07 -2.33 0.28; H -2.88 -2.50 -0.43; C -0.84 -3.14 0.37; H -0.87 -4.23 0.21; C -0.10 -2.57 1.51; H 0.84 -2.96 1.89; C -0.74 -1.43 1.92; H -0.42 -0.77 2.74; C -1.97 -1.27 1.14; H -2.70 -0.47 1.27; C 1.50 1.63 0.04; H 2.57 1.46 -0.09; C 0.56 1.93 -0.98; H 0.78 1.99 -2.05; C -0.72 2.04 -0.38; H -1.65 2.26 -0.90; C -0.57 1.86 1.03; H -1.37 1.91 1.77; C 0.80 1.60 1.29; H 1.24 1.40 2.26; N -0.45 -1.19 -2.55; H -0.72 -0.22 -2.70; H -1.32 -1.69 -2.36; N 0.35 -1.30 -1.36; H 1.31 -1.36 -1.69; H -0.21 -2.64 -0.51"}], "lowest_complexes_found": [{"what": "the reactants' complex", "enthalpy_over_the_free_reactants_at_298_K_kJ_mol": {"ωB97M-V": -12.8, "PW6B95-D3(BJ)": -11.6, "PBE0-D3(BJ)": -12.7, "r²SCAN-D4": -12.6, "range": "1.2 kJ/mol, 10% of their mean size", "signs": "agree"}, "entropy_at_298_K_J_mol_K": -114.4, "parting": ["Ni–C 2.19 Å, order 0.38; summed over that group's 5 donor atoms, 1.89", "H–N 1.01 Å, order 0.98"], "forming": ["Ni–N 3.97 Å, order 0.00", "H–C 2.74 Å, order 0.00"], "charge_on_the_first_reactants_atoms_e": -0.01, "spin_on_them": 2.0}]}], "rates": {"whole_spin": "triplet", "°C": [100, 200, 300, 400], "log10_rate_constant_cm3_per_molecule_and_s": {"ωB97M-V": [-32.4, -28.4, -25.7, -23.8], "PW6B95-D3(BJ)": [-33.2, -29.0, -26.3, -24.3], "PBE0-D3(BJ)": [-30.7, -27.1, -24.6, -22.9], "r²SCAN-D4": [-29.6, -26.2, -23.9, -22.3], "range": [3.6, 2.8, 2.4, 2.0]}, "ωB97M-V_log10_chance_per_collision": [-23.0, -19.0, -16.4, -14.6], "ωB97M-V_limited_at_300_°C_by": "a saddle", "ωB97M-V_tunnelling_factor_at_the_highest_saddle": [1.1, 1.1, 1.0, 1.0]}, "doubts": ["Some of these results are doubtful; see the notes after them."], "notes_on_the_results": {"doubts": ["The rate is the triplet path's, which the products in their lowest spins can reach only by a change of spin. That crossing wasn't calculated, and can make it far slower, unless they can first form in that spin at little cost."]}, "run_times": ["search over shapes, conformers and spins, with the learned potential OrbMol-v2, 4 runs (6 to 21 atoms): 16 to 137 s each on 4 vCPUs (AMD EPYC).", "ωB97X-D3(BJ) relaxations and vibrations, and single points in four functionals, in PySCF, 2 runs (16 to 21 atoms): 1,734 to 5,911 s each on 8 vCPUs (AMD EPYC, Intel Xeon).", "ωB97X-D3(BJ) relaxations and vibrations, and single points in four functionals, in PySCF, 2 runs (6 to 11 atoms): 35 to 154 s each on 4 vCPUs (AMD EPYC).", "search for a reaction's path, with the learned potential OrbMol-v2, 4 runs (27 atoms): 1,504 to 2,087 s each on 16 vCPUs (AMD EPYC).", "ωB97X-D3(BJ) saddle search and vibrations, and single points in four functionals, in PySCF, 2 runs (27 atoms): 3,031 to 4,922 s each on 16 vCPUs (AMD EPYC).", "ωB97X-D3(BJ) relaxation of a complex, its vibrations, and single points in four functionals, in PySCF (27 atoms): 3,741 s on 16 vCPUs (Intel Xeon)."]}